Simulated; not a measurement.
{"reaction": "W((CH3)3CN)2(N(CH3)2)2 + OH → W((CH3)3CN)2(CH3NCH2)(N(CH3)2) + H2O", "what": "Abstraction in the gas: OH takes H from C.", "abbreviations": {"(CH3)3CN": "tert-butylimido, bound by N"}, "about": "One reaction of two uncharged molecules in the gas. The first is a precursor for atomic layer or chemical vapour deposition, a fragment of one or the product of its earlier exchanges, and the other a co-reactant, etchant, by-product or radical that it may meet. Such reactions run where doses overlap, and are only analogues of those on a surface. The reaction was listed by rule, so the same pair may react faster in another way, and its molecules may never have been made. Each is taken as a monomer, though some, such as BH3 and many of Al's, dimerise. Formulas show which atoms are joined, and no multiple bonds.", "method": {"program": "PySCF 2.15.1, in Gaussian basis sets with density fitting. Elements beyond Kr have scalar-relativistic core potentials, and lighter ones no relativity.", "search": "The learned potential OrbMol-v2 searched each molecule's shapes, conformers and spins. It sought the path from random guesses with the bonds half made, and by drawing the free molecules together, and followed each saddle down on both sides. Isomers of one complex are taken to interconvert freely.", "structures": "The lowest few forms of each molecule and the lowest path's saddles were relaxed in ωB97X-D3(BJ), in def2-TZVP with def2-SVP on C and H. So were that path's intermediates, and the reactants' complex and the deepest one where the potential binds them by over 34 kJ/mol, in one whole spin. That functional also gave the harmonic vibrations (by finite differences), the dipoles, the Mayer bond orders and the Hirshfeld charges, whose free atoms are spherical, spin-restricted Hartree–Fock ones.", "energies": "Single points on those structures in def2-TZVPD, with no counterpoise correction. ωB97M-V is the main method, and each molecule has the spin that is lowest in it. Open shells are unrestricted, and so is a singlet saddle, pair's complex or molecule with a partly filled d shell, where ωB97X-D3(BJ) finds that lower. Those states were tested for stability only in that functional, from which the others start. The d⁰ molecules of Cr, Ru and Os were tested too, unless a doubt says otherwise, but are taken as open shells only where all four functionals prefer that by 8 kJ/mol or more, since exact exchange favours it. Other singlet molecules are restricted and untested. r²SCAN has no exact exchange, and usually puts barriers too low. Spin–orbit coupling is left out, but for the levels of free O, OH and halogen atoms, which are from separate first-order PBE0 runs in our DFT code.", "thermal_terms": "Ideal gases at 1 bar, of rigid rotors with unscaled harmonic vibrations, each in one conformer. The entropy of modes under about 100 cm⁻¹ is damped by Grimme's formula. All the methods share these terms.", "rates": "Transition-state theory from the free reactants over each saddle, with Eckart's tunnelling. That is in series with their meeting, as hard spheres 5 Å across, and with the products' parting, by detailed balance with such a meeting (or for a single product, with its falling apart at kT/h). They're forward rates, in the limit of high pressure, with any complex in a steady state. An error of 10 kJ/mol changes one eightfold at 300 °C. The shared entropies' error can be tenfold too, and isn't in the spread."}, "known_errors": ["Against measurements on small molecules, ωB97M-V missed three of our five marks. Its reaction enthalpies are off by 7 kJ/mol on average (8%) in 27 cases with no transition metal, which passed, and by 20 (24%) in 14 with one, which missed. Its 16 rates of abstraction are off threefold on average, which passed. Its 12 other rates are off twentyfold, and their changes between like cases by 106%, which missed. The worst are its only two of transition metals: Ti(NMe2)4 with NH3 is ten million times too slow, for no known reason, and Fe(CO)4 with H2, which changes spin, 20,000 times too fast. Its 20 activation energies are off by 7 kJ/mol (42%), which missed. In that order CCSD(T), which lacks that Ti case, is off by 6%, 16%, elevenfold, eightfold and 21%. Four more cases have no calculated rate. Nearly all the rates are of silanes and germanes, and none is of Mo, W, Ru, Rh or Ir, nor of an exchange between centres, a silylation, an addition to an oxo or a transfer of O.", "In 47 random cases with a rate, most of them small, a separate search from other random starts gave one over ten times higher in 1 (2%), by 300,000 times, and over ten times lower in 2.", "DFT refines only the potential's lowest saddle for a stage, unless that fails. "], "molecules": {"W((CH3)3CN)2(N(CH3)2)2": {"spin": "singlet", "reacting_bonds": ["C–H 1.10 Å, order 0.95"], "charges_e": ["W +0.65", "C -0.07"], "dipole_D": 0.29, "symmetry_number": 2}, "OH": {"spin": "doublet", "dipole_D": 1.75, "symmetry_number": 1}, "W((CH3)3CN)2(CH3NCH2)(N(CH3)2)": {"spin": "doublet", "charges_e": ["W +0.65"], "dipole_D": 0.87, "symmetry_number": 1}, "H2O": {"spin": "singlet", "reacting_bonds": ["O–H 0.96 Å, order 1.00"], "dipole_D": 2.05, "symmetry_number": 2}}, "reaction_enthalpy_at_298_K_kJ_mol": {"ωB97M-V": -115.3, "PW6B95-D3(BJ)": -119.1, "PBE0-D3(BJ)": -117.4, "r²SCAN-D4": -123.2, "range": "7.9 kJ/mol, 7% of their mean size", "signs": "agree"}, "of_which_zero_point_kJ_mol": -4.7, "reaction_entropy_at_298_K_J_mol_K": 24.1, "ωB97M-V_reaction_free_energy_at_1_bar_kJ_mol": {"100 °C": -124.3, "200 °C": -126.7, "300 °C": -129.3, "400 °C": -131.9}, "paths": [{"whole_spin": "doublet", "tries": 88, "path": "The lowest found. A lower one may exist.", "stages": [{"no_barrier": "On the potential the free reactants can fall together into the products' complex with no barrier. ωB97X-D3(BJ) single points at 17 places on that approach, from +7 to -127 kJ/mol over those molecules in their lowest spins, show none over 4 kJ/mol, though one between two of them wouldn't show, and that functional and basis tend to bind more than ωB97M-V does."}], "lowest_complexes_found": [{"what": "the reactants' complex", "enthalpy_over_the_free_reactants_at_298_K_kJ_mol": {"ωB97M-V": -165.0, "PW6B95-D3(BJ)": -166.9, "PBE0-D3(BJ)": -162.7, "r²SCAN-D4": -181.1, "range": "18.4 kJ/mol, 11% of their mean size", "signs": "agree"}, "entropy_at_298_K_J_mol_K": -144.5, "parting": ["C–H 1.11 Å, order 0.91"], "forming": ["O–H 2.80 Å, order 0.00"], "other_bonds_between_the_two": ["W–O 2.02 Å, order 0.92"], "charge_on_the_first_reactants_atoms_e": 0.26, "spin_on_them": 0.98}]}], "rates": {"no_saddle": "The methods enter only by the reaction's free energy, so their agreement says nothing of the rate's error.", "°C": [100, 200, 300, 400], "log10_rate_constant_cm3_per_molecule_and_s": {"hard spheres": [-9.3, -9.2, -9.2, -9.1]}, "ωB97M-V_log10_chance_per_collision": [0.0, 0.0, 0.0, 0.0], "ωB97M-V_limited_at_300_°C_by": "the reactants' meeting, so this is only a ceiling, and the need to line up can make the real rate far lower"}, "run_times": ["search over shapes, conformers and spins, with the learned potential OrbMol-v2, 2 runs (46 to 47 atoms): 256 to 465 s each on 16 vCPUs (AMD EPYC).", "ωB97X-D3(BJ) relaxations and vibrations, and single points in four functionals, in PySCF, 2 runs (46 to 47 atoms): 10,201 to 19,885 s each on 32 vCPUs (AMD EPYC).", "search over shapes, conformers and spins, with the learned potential OrbMol-v2, 2 runs (2 to 3 atoms): 9 to 13 s each on 4 vCPUs (Intel Xeon).", "ωB97X-D3(BJ) relaxations and vibrations, and single points in four functionals, in PySCF, 2 runs (2 to 3 atoms): 7 to 18 s each on 4 vCPUs (AMD EPYC).", "search for a reaction's path, with the learned potential OrbMol-v2 (49 atoms): 2,841 s on 16 vCPUs (AMD EPYC).", "ωB97X-D3(BJ) single points along a path, in PySCF (49 atoms): 5,482 s on 32 vCPUs (AMD EPYC).", "ωB97X-D3(BJ) relaxation of a complex, its vibrations, and single points in four functionals, in PySCF (49 atoms): 15,883 s on 32 vCPUs (AMD EPYC)."]}